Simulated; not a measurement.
{"formula": "YPt3As", "space_group": "I4mm", "property": "orbital make-up of the electronic states", "method": {"name": "r²SCAN, with Löwdin's projections of the states", "program": "our DFT code", "known_error": "In our tests on 61 crystals, our DFT code and VASP agreed within 0.05 eV on a centre and 1 point on a share nine times in ten, but another choice of orbitals often changes a share by 10 to 60% of itself, and typically moves a centre by 0.1 eV, or by 0.3 for an early metal's d and 0.7 for a metal's p."}, "notes": ["Our DFT code projects the states on free atoms' orbitals, made orthogonal by Löwdin's method, and our own script averages over energy, so counts and shares are approximate.", "A shell's centre is the mean energy of the middle 80% of its filled states, over all its element's atoms, and its marks are the means around their 10% and 90% points. Its count includes its share of the bonds, so a formally empty shell has one too.", "Energies are from the Fermi level, and states are counted down to −12 eV, or −17 for Y 4d, As 4s and As 4p. A shell may have gaps between its marks, so its centre is a mean and needn't be a level. Weight in a distant band can pull a mark far out, and the centre too.", "Densities of states are of both spins, and are converged to about 5%, except beside narrow peaks and in dips. Those at the Fermi level are averaged over about 0.1 eV, so beside a steep edge they take in its tail.", "The rest of the states lies in shells that aren't named, such as most elements' outer s, or in no orbital, as between the atoms. Most metals' empty p shells aren't projected on, so their neighbours' counts and shares take in part of that weight.", "The d shell of Y is wide enough to take in part of the neighbours' states, so its weight in the filled states and at the Fermi level can be too high.", "These states are calculated without spin–orbit coupling, which would split Pt 5d."], "structure": {"cell": {"a": 4.028, "c": 11.259}, "sites": [["Y", "2a", 0, 0, 0], ["Pt", "2a", 0, 0, 0.4208], ["Pt", "4b", 0, 0.5, 0.2532], ["As", "2a", 0, 0, 0.6281]], "relaxed_in": "r²SCAN", "starting_structure": "a guess, made by putting other elements into a known structure and scaling its cell"}, "values": {"filled_shells": {"Y 4d": {"electrons_per_atom": 2.0, "centre_eV": -3.24, "lower_mark_eV": -7.6, "upper_mark_eV": -0.5}, "Pt 5d": {"electrons_per_atom": 8.9, "centre_eV": -3.82, "lower_mark_eV": -6.0, "upper_mark_eV": -1.8}, "As 4s": {"electrons_per_atom": 1.6, "centre_eV": -12.92, "lower_mark_eV": -13.8, "upper_mark_eV": -5.3}, "As 4p": {"electrons_per_atom": 3.5, "centre_eV": -5.57, "lower_mark_eV": -7.6, "upper_mark_eV": -1.2}}, "states_at_the_fermi_level_per_eV_per_atom": 0.39, "mean_states_per_eV_per_atom_in_ranges_from_the_fermi_level": {"−1.5 to 0 eV": 0.42, "−0.3 to 0 eV": 0.39, "0 to 0.3 eV": 0.41, "0 to 1.5 eV": 0.47}, "shares_at_the_fermi_level_percent": {"Pt 5d": 49, "As 4p": 18, "Y 4d": 16, "As 4s": 2, "the rest": 15}, "states_at_the_fermi_level_per_eV_per_atom_of_its_element": {"Y 4d": 0.32, "Pt 5d": 0.32, "As 4s": 0.032, "As 4p": 0.36}}, "ground_state": {"method": "r²SCAN", "program": "our DFT code", "energy_above_hull_meV_per_atom": 68, "magnetic_order": "none"}, "notes_on_the_results": {"notes": ["Within 1.5 eV of the Fermi level the density of states, per eV and atom and averaged over about 0.1 eV, is highest (0.77) at +0.80 eV. It stays above half of that from −0.03 to +1.33 eV. Within 1.5 eV of the Fermi level it is lowest (0.38) at +1.40 eV."]}, "run_times": {"this_property": ["Our DFT code, r²SCAN single point with density of states (5 atoms, 9×9×9 k-mesh, 17×17×17 k-mesh for the density of states): 65 s on 4 vCPUs (AMD EPYC)."]}}